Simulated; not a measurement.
{"material": "P-6m2 NbN(10-10) on Pnnm CaBr₂(010)", "family": "metals on semiconductors and insulators", "design": {"substrate": "CaBr2", "film": "NbN P-6m2", "fit": 1}, "method": "One abrupt interface between two stoichiometric slabs in vacuum, at 0 K, with the film strained to the substrate. Indices are on the axes of each space group's standard setting. Each crystal was relaxed beforehand in r²SCAN+rVV10 in VASP. The learned potential PET-MAD ranked its faces and endings, and with D3 chose the arrangement, and but for magnetic metals and some other magnets set the film's thinning and inner displacements and each slab's far face, which DFT holds as they are. r²SCAN+rVV10 in our DFT code (PAW, 480 eV, dipole correction) relaxed up to 6 Å on each side of the interface, and the same atoms of each slab alone, for up to three pairs of endings. The values are those of the pair with the highest work of separation less the cost of its two cuts, which is the potential's less what the bare slabs gain in DFT. Band edges are those of the unstrained bulk crystals in HSE06, plus any spin–orbit shift from r²SCAN in VASP, lined up by the atoms' potentials in each slab's middle, and followed to the interface along any field there.", "check_against_measurements": {"summary": "The barriers were compared with published measurements on 249 pairs, whatever face was measured and with a pair's two barriers related by its measured gap, and were 0.45 eV off for electrons and 0.53 for holes (root mean square), with the largest misses on wide gaps. Their differences between two substrates under one metal beat predicting none, though for electrons only narrowly without the gaps of over 5 eV, but those between two metals on one substrate didn't: they were 0.44 eV off against 0.38, though 70% of those measured at 0.2 eV or more had the right sign. The works were compared with those of 62 pairs, mostly from liquid drops on ceramics or glass and then raised by 28% (the median by which the solid metals' calculated surface energies exceed their liquids' measured surface tensions), and were 0.76 J/m² too high on average, most of all on nitrides, SiC and diamond, and their differences were worse than predicting none (1.04 against 0.54 J/m²). The dipole is unchecked. Where two metals' barriers were calculated to differ by 0.65 eV or more, the measured difference was typically a third of that, so a ranking of metals is the calculation's, and may not hold in real contacts. The 25 electron barriers that were calculated at 0.6 eV or less, with 1.5 eV or more for holes, were 0.5 eV too low on average. About a fifth of the library was added after this comparison: most of its magnets, ordered alloys and semimetals, every crystal of over 24 atoms, and those with Pr, Nd or a noble gas. Eleven electron barriers with those metals, seven of them Cr's, were then 0.77 eV off, or 0.43 without Cr on BN, which was 2.2 eV too low. Three more were stopped unfinished.", "properties": {"electron barrier": {"bar": "missed, with an error in a change of substrate of 0.63 eV, against a bar of 0.40 and 1.31 for predicting no change", "least_change_taken_as_resolved": "0.65 eV"}, "hole barrier": {"bar": "missed, with an error in a change of substrate of 0.80 eV, against a bar of 0.40 and 1.71 for predicting no change", "least_change_taken_as_resolved": "0.8 eV"}}, "failed": {"a barrier's change between two metals on one substrate": "an error of 0.44 eV, against a bar of 0.40 and 0.38 for predicting no change", "work of separation": "an error in a change of 1.04 J/m², against a bar of 0.45 and 0.54 for predicting no change"}}, "warnings": ["Nothing tests how far the two crystals would react in time, or whether this interface could be grown. Other faces, endings or oxygen contents can give very different values."], "caution": "Some of these results are doubtful; see the notes after them.", "substrate": {"formula": "CaBr2", "space_group": "Pnnm", "lattice_lengths_A": [6.596, 6.896, 4.333], "face": "(010)", "cells_in_the_ending": 1, "outer_planes_before_relaxing": "Br, Ca at 1.2 Å, Br at 2.4 Å", "on_the_relaxed_bare_face": "each element's outermost atom lies at a depth of 0.0 Å for Br and 1.3 Å for Ca", "hse06_gap_eV": 5.89, "r2scan_rvv10_gap_without_spin_orbit_coupling_eV": 5.06, "spin_orbit_coupling_included": true, "bare_ionisation_energy_eV": 8.03, "bare_electron_affinity_eV": 2.15}, "film": {"formula": "NbN", "space_group": "P-6m2", "lattice_lengths_A": [2.948, 2.948, 2.873], "face": "(10-10)", "cells_in_the_ending": 1, "outer_planes_before_relaxing": "N, Nb at 0.9 Å, N at 2.6 Å", "on_the_relaxed_bare_face": "each element's outermost atom lies at a depth of 0.0 Å for N and 0.6 Å for Nb", "note": "The lattice lengths are the unstrained crystal's, and the bare levels the strained film's.", "bare_work_function_eV": 5.53}, "fit": "10 cells of NbN(10-10) on 3 of CaBr₂(010), with [2-423] along [100], in 85.7 Å² and 154 atoms; the film is strained by +1.7% and −0.4% in the plane and −0.2% along its normal", "values": {"electron_barrier_eV": 4.44, "hole_barrier_eV": 1.44, "work_of_separation_J_per_m2": 0.15, "shortest_distance_across_A": 2.82, "interface_dipole_eV": -1.06}, "standard_errors": {}, "definitions": {"electron_barrier_eV": "The substrate's conduction edge less the Fermi level.", "hole_barrier_eV": "The Fermi level less the substrate's valence edge.", "work_of_separation_J_per_m2": "The energy to part the interface into two relaxed slabs, with the film still strained.", "shortest_distance_across_A": "The shortest distance between an atom of the substrate and one of the film.", "interface_dipole_eV": "How far joining raises the film's levels against the substrate's, from where a common vacuum level puts them."}, "search": ["the learned potential PET-MAD, with D3's dispersion, relaxed 32 placings, and has a work of separation of 0.22 J/m² for this one", "CaBr₂ ends, before relaxing and in one cell of its face, in Br, Ca at 1.2 Å, Br at 2.4 Å", "NbN ends, before relaxing and in one cell of its face, in N, Nb at 0.9 Å, N at 2.6 Å"], "other_endings": [], "bonding": "shortest distance across 2.82 Å (N–Ca, the film's atom first); contacts within 1.17 times their covalent radii and 0.7 Å of both atoms' shortest: N–Ca 1.2 per nm² at 2.82 Å, Nb–Br 2.3 per nm² at 2.88–2.95 Å, Nb–Ca 2.3 per nm² at 3.64–3.84 Å", "structure": {"cell_A": [[0.0, 6.596, 0.0], [-12.999, 0.0, 0.0], [0.0, 0.0, 46.08]], "symbols": "Br Ca Br Br Ca Br Br Ca Br Br Ca Br Br Ca Br Br Ca Br Br Ca Br Br Ca Br Br Ca Br Br Ca Br Br Ca Br Br Ca Br Br Ca Br Br Ca Br Br Ca Br Br Ca Br Br Ca Br Br Ca Br Nb N Nb N Nb N Nb N Nb N Nb N Nb N Nb N Nb N Nb N Nb N Nb N Nb N Nb N Nb N Nb N Nb N Nb N Nb N Nb N Nb N Nb N Nb N Nb N Nb N Nb N Nb N Nb N Nb N Nb N Nb N Nb N Nb N Nb N Nb N Nb N Nb N Nb N Nb N Nb N Nb N Nb N Nb N Nb N Nb N Nb N Nb N Nb N Nb N Nb N", "substrate_atoms": 54, "positions_from_the_learned_potential_A": [[-8.66, 4.56, 7.07], [-6.49, 3.35, 8.38], [-8.66, 1.6, 9.34], [-6.5, 4.98, 10.71], [-8.66, 6.59, 11.74], [-6.5, 1.49, 12.93], [-8.67, 4.78, 13.98], [-6.5, 3.3, 15.18], [-8.67, 1.81, 16.38], [-6.5, 5.11, 17.42], [-8.67, 0.0, 18.62], [-6.5, 1.49, 19.82], [-8.67, 4.78, 20.87], [-6.51, 3.32, 22.06], [-8.52, 1.51, 22.82], [-6.63, 5.01, 24.47], [-8.72, 0.3, 25.46], [-6.38, 1.77, 25.83], [-4.33, 4.56, 7.07], [-2.16, 3.35, 8.38], [-4.33, 1.6, 9.34], [-2.16, 4.98, 10.71], [-4.33, 6.59, 11.74], [-2.17, 1.49, 12.93], [-4.33, 4.78, 13.98], [-2.17, 3.3, 15.18], [-4.33, 1.81, 16.38], [-2.17, 5.11, 17.42], [-4.33, 0.0, 18.62], [-2.17, 1.49, 19.82], [-4.33, 4.78, 20.87], [-2.16, 3.33, 22.09], [-4.35, 1.57, 22.84], [-1.99, 5.27, 24.36], [-4.33, 6.59, 25.27], [-2.38, 2.15, 25.76], [-12.99, 4.56, 7.07], [-10.83, 3.35, 8.38], [-13.0, 1.6, 9.34], [-10.83, 4.98, 10.71], [-13.0, 6.59, 11.74], [-10.83, 1.49, 12.93], [0.0, 4.78, 13.98], [-10.83, 3.3, 15.18], [0.0, 1.81, 16.38], [-10.83, 5.11, 17.42], [0.0, 0.0, 18.62], [-10.83, 1.49, 19.82], [0.0, 4.78, 20.87], [-10.82, 3.22, 22.31], [-0.11, 1.57, 22.84], [-10.9, 5.46, 24.26], [-12.98, 0.43, 25.5], [-10.78, 2.3, 25.4], [-10.27, 6.55, 39.01], [-12.22, 5.89, 38.18], [-10.92, 5.23, 36.5], [-12.87, 4.57, 35.64], [-10.27, 6.55, 33.94], [-12.21, 5.89, 33.09], [-10.91, 5.23, 31.4], [-12.86, 4.57, 30.54], [-11.56, 3.9, 28.78], [-12.24, 5.93, 28.11], [-12.87, 1.28, 39.01], [-1.82, 0.62, 38.18], [-0.52, 6.55, 36.5], [-2.47, 5.89, 35.64], [-12.87, 1.28, 33.94], [-1.81, 0.62, 33.09], [-0.52, 6.55, 31.4], [-2.46, 5.88, 30.57], [-1.17, 5.22, 28.81], [-1.78, 0.55, 28.2], [-11.57, 3.92, 39.01], [-0.52, 3.25, 38.18], [-12.22, 2.6, 36.5], [-1.17, 1.94, 35.64], [-11.57, 3.91, 33.94], [-0.51, 3.26, 33.09], [-12.22, 2.6, 31.4], [-1.17, 1.94, 30.56], [-12.87, 1.29, 28.88], [-0.47, 3.25, 28.19], [-3.77, 6.55, 39.01], [-5.72, 5.89, 38.18], [-4.42, 5.23, 36.5], [-6.37, 4.57, 35.64], [-3.77, 6.55, 33.94], [-5.71, 5.89, 33.09], [-4.41, 5.23, 31.39], [-6.36, 4.59, 30.55], [-5.06, 3.92, 28.8], [-5.68, 5.88, 28.13], [-2.47, 2.6, 39.01], [-4.42, 1.94, 38.18], [-3.12, 1.28, 36.5], [-5.07, 0.62, 35.64], [-2.47, 2.6, 33.94], [-4.41, 1.94, 33.09], [-3.12, 1.28, 31.38], [-5.07, 0.61, 30.55], [-3.76, 6.55, 28.85], [-4.41, 1.91, 28.2], [-1.17, 5.24, 39.01], [-3.12, 4.57, 38.18], [-1.82, 3.91, 36.5], [-3.77, 3.26, 35.64], [-1.17, 5.23, 33.94], [-3.11, 4.58, 33.09], [-1.82, 3.9, 31.38], [-3.77, 3.26, 30.54], [-2.47, 2.59, 28.66], [-3.13, 4.6, 28.16], [-6.37, 1.28, 39.01], [-8.32, 0.62, 38.18], [-7.02, 6.55, 36.5], [-8.97, 5.89, 35.64], [-6.37, 1.28, 33.94], [-8.31, 0.62, 33.09], [-7.01, 6.56, 31.37], [-8.96, 5.89, 30.54], [-7.67, 5.23, 28.8], [-8.39, 0.6, 28.09], [-5.07, 3.92, 39.01], [-7.02, 3.25, 38.18], [-5.72, 2.6, 36.5], [-7.67, 1.94, 35.64], [-5.07, 3.91, 33.94], [-7.01, 3.26, 33.09], [-5.72, 2.59, 31.37], [-7.67, 1.93, 30.52], [-6.37, 1.3, 28.68], [-7.04, 3.32, 28.23], [-8.97, 2.6, 39.01], [-10.92, 1.94, 38.18], [-9.62, 1.28, 36.5], [-11.57, 0.62, 35.64], [-8.97, 2.6, 33.94], [-10.91, 1.94, 33.09], [-9.61, 1.27, 31.39], [-11.57, 0.6, 30.58], [-10.29, 6.55, 28.83], [-10.94, 1.92, 28.27], [-7.67, 5.24, 39.01], [-9.62, 4.57, 38.18], [-8.32, 3.91, 36.5], [-10.27, 3.26, 35.64], [-7.67, 5.23, 33.94], [-9.61, 4.58, 33.09], [-8.31, 3.91, 31.39], [-10.26, 3.26, 30.56], [-8.98, 2.61, 28.8], [-9.61, 4.58, 28.17]], "relaxed_positions_A": [[-8.66, 4.56, 7.07], [-6.49, 3.35, 8.38], [-8.66, 1.6, 9.34], [-6.5, 4.98, 10.71], [-8.66, 6.59, 11.74], [-6.5, 1.49, 12.93], [-8.67, 4.78, 13.98], [-6.5, 3.3, 15.18], [-8.67, 1.81, 16.38], [-6.5, 5.11, 17.42], [-8.67, 0.0, 18.62], [-6.5, 1.49, 19.82], [-8.67, 4.78, 20.87], [-6.51, 3.33, 22.0], [-8.54, 1.54, 22.84], [-6.59, 4.95, 24.45], [-8.69, 0.22, 25.38], [-6.37, 1.72, 25.91], [-4.33, 4.56, 7.07], [-2.16, 3.35, 8.38], [-4.33, 1.6, 9.34], [-2.16, 4.98, 10.71], [-4.33, 6.59, 11.74], [-2.17, 1.49, 12.93], [-4.33, 4.78, 13.98], [-2.17, 3.3, 15.18], [-4.33, 1.81, 16.38], [-2.17, 5.11, 17.42], [-4.33, 0.0, 18.62], [-2.17, 1.49, 19.82], [-4.33, 4.78, 20.87], [-2.16, 3.33, 22.02], [-4.35, 1.62, 22.82], [-1.99, 5.2, 24.33], [-4.32, 6.61, 25.11], [-2.38, 2.1, 25.83], [-12.99, 4.56, 7.07], [-10.83, 3.35, 8.38], [-13.0, 1.6, 9.34], [-10.83, 4.98, 10.71], [-13.0, 6.59, 11.74], [-10.83, 1.49, 12.93], [0.0, 4.78, 13.98], [-10.83, 3.3, 15.18], [0.0, 1.81, 16.38], [-10.83, 5.11, 17.42], [0.0, 0.0, 18.62], [-10.83, 1.49, 19.82], [0.0, 4.78, 20.87], [-10.82, 3.23, 22.18], [-0.1, 1.6, 22.85], [-10.89, 5.34, 24.26], [-12.99, 0.36, 25.41], [-10.77, 2.16, 25.51], [-10.27, 6.54, 39.09], [-12.22, 5.88, 38.26], [-10.92, 5.22, 36.58], [-12.87, 4.56, 35.72], [-10.27, 6.54, 34.02], [-12.22, 5.88, 33.17], [-10.92, 5.22, 31.47], [-12.87, 4.56, 30.63], [-11.57, 3.9, 28.86], [-12.23, 5.92, 28.21], [-12.87, 1.26, 39.09], [-1.82, 0.6, 38.26], [-0.52, 6.54, 36.58], [-2.47, 5.88, 35.72], [-12.87, 1.26, 34.02], [-1.82, 0.6, 33.17], [-0.52, 6.53, 31.48], [-2.47, 5.87, 30.65], [-1.18, 5.21, 28.88], [-1.79, 0.54, 28.32], [-11.57, 3.9, 39.09], [-0.52, 3.24, 38.26], [-12.22, 2.58, 36.58], [-1.17, 1.92, 35.72], [-11.57, 3.9, 34.02], [-0.52, 3.24, 33.17], [-12.22, 2.58, 31.48], [-1.17, 1.92, 30.64], [-12.87, 1.27, 28.93], [-0.48, 3.23, 28.28], [-3.77, 6.54, 39.09], [-5.72, 5.88, 38.26], [-4.42, 5.22, 36.58], [-6.37, 4.56, 35.72], [-3.77, 6.54, 34.02], [-5.72, 5.88, 33.17], [-4.42, 5.22, 31.47], [-6.37, 4.57, 30.63], [-5.07, 3.9, 28.88], [-5.69, 5.87, 28.25], [-2.47, 2.58, 39.09], [-4.42, 1.92, 38.26], [-3.12, 1.26, 36.58], [-5.07, 0.6, 35.72], [-2.47, 2.58, 34.02], [-4.42, 1.92, 33.17], [-3.12, 1.27, 31.46], [-5.07, 0.6, 30.63], [-3.77, 6.53, 28.91], [-4.42, 1.91, 28.33], [-1.17, 5.22, 39.09], [-3.12, 4.56, 38.26], [-1.82, 3.9, 36.58], [-3.77, 3.24, 35.72], [-1.17, 5.22, 34.02], [-3.12, 4.56, 33.17], [-1.83, 3.89, 31.46], [-3.78, 3.25, 30.63], [-2.47, 2.57, 28.74], [-3.12, 4.57, 28.27], [-6.37, 1.26, 39.09], [-8.32, 0.6, 38.26], [-7.02, 6.54, 36.58], [-8.97, 5.88, 35.72], [-6.37, 1.26, 34.02], [-8.32, 0.6, 33.17], [-7.02, 6.55, 31.45], [-8.97, 5.89, 30.62], [-7.67, 5.22, 28.87], [-8.39, 0.58, 28.17], [-5.07, 3.9, 39.09], [-7.02, 3.24, 38.26], [-5.72, 2.58, 36.58], [-7.67, 1.92, 35.72], [-5.07, 3.9, 34.02], [-7.02, 3.24, 33.17], [-5.72, 2.58, 31.45], [-7.68, 1.92, 30.6], [-6.37, 1.27, 28.75], [-7.04, 3.3, 28.32], [-8.97, 2.58, 39.09], [-10.92, 1.92, 38.26], [-9.62, 1.26, 36.58], [-11.57, 0.6, 35.72], [-8.97, 2.58, 34.02], [-10.92, 1.92, 33.17], [-9.62, 1.26, 31.47], [-11.58, 0.59, 30.65], [-10.28, 6.54, 28.89], [-10.94, 1.92, 28.41], [-7.67, 5.22, 39.09], [-9.62, 4.56, 38.26], [-8.32, 3.9, 36.58], [-10.27, 3.24, 35.72], [-7.67, 5.22, 34.02], [-9.62, 4.56, 33.17], [-8.32, 3.9, 31.46], [-10.26, 3.25, 30.64], [-8.98, 2.6, 28.87], [-9.62, 4.55, 28.27]], "largest_force_eV_per_A": 0.054}, "notes_on_the_results": {"known_limit": "Against measurements of liquid metals on crystals with a gap, this method's works of separation did worse than predicting no change. They are those of ideal, clean faces, and can be many times the measured ones, above all on diamond, SiC and nitrides. ", "warnings": ["The joined cell has rearranged, moving an atom of Br in CaBr₂ by 1.4 Å, and another search could end elsewhere."]}, "run_times": ["structure search with the learned potential PET-MAD and D3 (154 atoms): 258 s on 16 vCPUs (AMD EPYC).", "r²SCAN+rVV10 potentials and edges of a bulk crystal in our DFT code (6 atoms): 4 s on 16 vCPUs (AMD EPYC).", "HSE06 band edges of a bulk crystal in our DFT code (6 atoms): 7 s on 16 vCPUs (AMD EPYC).", "r²SCAN+rVV10 relaxation of a slab in our DFT code, 3 runs (54 to 154 atoms): 43 to 423 s each on 16 vCPUs (AMD EPYC).", "r²SCAN+rVV10 single point of a slab in our DFT code (154 atoms): 257 s on 60 vCPUs (Intel Xeon).", "r²SCAN+rVV10 single point of a slab in our DFT code, 2 runs (54 to 100 atoms): 69 to 94 s each on 16 vCPUs (AMD EPYC)."]}